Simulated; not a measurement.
{"formula": "Ca2Cu2ThS5", "space_group": "C2/m", "property": "Bader charges", "method": {"name": "r²SCAN, with Bader's analysis of the density", "program": "our DFT code", "known_error": "In our tests on over 100 crystals, our DFT code's and VASP's mean charges of an element differed by 0.01 e in the median, and by about 0.3 e at most, in perchlorates, where our DFT code's match a calculation with all the electrons."}, "notes": ["Sites are numbered by element in the order of the structure's list, and are given only where an element's atoms differ by 0.05 e or more.", "A Bader charge is not an oxidation state: in a salt it's usually smaller, and in an alloy it also counts how the atoms share the space.", "Our own script averages the atoms' charges, and gives any maximum of the density on a bond between two like atoms of a non-metal or metalloid to those atoms.", "The values leave out spin–orbit coupling.", "The remaining notes are on the crystal's structure and ground state.", "r²SCAN puts Cu's and Ag's filled d levels too high, so such a compound's gap is typically 0.6 to 1.1 eV too narrow, and can close."], "values": {"mean_charges_e": {"Ca": 1.55, "Cu": 0.43, "Th": 2.28, "S": -1.25}, "charges_of_unlike_sites_e": {"S1": -1.32, "S2": -1.24, "S3": -1.23}, "mean_basin_volumes_Å3": {"Ca": 14.1, "Cu": 13.3, "Th": 20.2, "S": 27.7}}, "structure": {"cell": {"a": 12.487, "b": 3.913, "c": 9.412, "beta": 111.92}, "sites": [["Ca", "4i", 0.1589, 0, 0.6692], ["Cu", "4i", 0.4351, 0, 0.7008], ["Th", "2a", 0, 0, 0], ["S", "2d", 0, 0.5, 0.5], ["S", "4i", 0.1669, 0, 0.3003], ["S", "4i", 0.3852, 0, 0.0995]], "relaxed_in": "r²SCAN", "starting_structure": "a guess, made by putting other elements into a structure that a learned potential had relaxed, and scaling its cell"}, "ground_state": {"method": "r²SCAN", "program": "our DFT code", "energy_above_hull_meV_per_atom": 58, "magnetic_order": "none"}, "run_times": {"this_property": ["Our DFT code, r²SCAN single point with Bader charges (10 atoms, 225 k-points): 41 s on 4 vCPUs (Intel Xeon)."]}}